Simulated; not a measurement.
{"reaction": "PtCl2(CO)2 + NH3 → PtH(NH2)Cl2(CO)2", "what": "Oxidative addition in the gas: the metal inserts into the N–H bond of NH3.", "about": "One reaction of two uncharged molecules in the gas. The first is a precursor for atomic layer or chemical vapour deposition, a fragment of one or the product of its earlier exchanges, and the other a co-reactant, etchant, by-product or radical that it may meet. Such reactions run where doses overlap, and are only analogues of those on a surface. The reaction was listed by rule, so the same pair may react faster in another way, and its molecules may never have been made. Each is taken as a monomer, though some, such as BH3 and many of Al's, dimerise. Formulas show which atoms are joined, and no multiple bonds.", "method": {"program": "PySCF 2.15.1, in Gaussian basis sets with density fitting. Elements beyond Kr have scalar-relativistic core potentials, and lighter ones no relativity.", "search": "The learned potential OrbMol-v2 searched each molecule's shapes, conformers and spins. It sought the path from random guesses with the bonds half made, and by drawing the free molecules together, and followed each saddle down on both sides. Isomers of one complex are taken to interconvert freely.", "structures": "The lowest few forms of each molecule and the lowest path's saddles were relaxed in ωB97X-D3(BJ), in def2-TZVP with def2-SVP on C and H. So were that path's intermediates, and the reactants' complex and the deepest one where the potential binds them by over 34 kJ/mol, in one whole spin. That functional also gave the harmonic vibrations (by finite differences), the dipoles, the Mayer bond orders and the Hirshfeld charges, whose free atoms are spherical, spin-restricted Hartree–Fock ones.", "energies": "Single points on those structures in def2-TZVPD, with no counterpoise correction. ωB97M-V is the main method, and each molecule has the spin that is lowest in it. Open shells are unrestricted, and so is a singlet saddle, pair's complex or molecule with a partly filled d shell, where ωB97X-D3(BJ) finds that lower. Those states were tested for stability only in that functional, from which the others start. The d⁰ molecules of Cr, Ru and Os were tested too, unless a doubt says otherwise, but are taken as open shells only where all four functionals prefer that by 8 kJ/mol or more, since exact exchange favours it. Other singlet molecules are restricted and untested. r²SCAN has no exact exchange, and usually puts barriers too low. Spin–orbit coupling is left out, but for the levels of free O, OH and halogen atoms, which are from separate first-order PBE0 runs in our DFT code.", "CCSD(T)": "On restricted Hartree–Fock orbitals with a frozen core, in def2-TZVPP, plus MP2's change on going to def2-QZVPP. It isn't extrapolated to a complete basis. Transition metals' outer s and p shells, and the d shells of Ga to Br and In to I, are correlated in these valence bases with no counterpoise correction, which overbinds their saddles and complexes (by up to 26 kJ/mol, or 39%, in a few tests in MP2).", "thermal_terms": "Ideal gases at 1 bar, of rigid rotors with unscaled harmonic vibrations, each in one conformer. The entropy of modes under about 100 cm⁻¹ is damped by Grimme's formula. All the methods share these terms."}, "known_errors": ["Against measurements on small molecules, ωB97M-V missed three of our five marks. Its reaction enthalpies are off by 7 kJ/mol on average (8%) in 27 cases with no transition metal, which passed, and by 20 (24%) in 14 with one, which missed. Its 16 rates of abstraction are off threefold on average, which passed. Its 12 other rates are off twentyfold, and their changes between like cases by 106%, which missed. The worst are its only two of transition metals: Ti(NMe2)4 with NH3 is ten million times too slow, for no known reason, and Fe(CO)4 with H2, which changes spin, 20,000 times too fast. Its 20 activation energies are off by 7 kJ/mol (42%), which missed. In that order CCSD(T), which lacks that Ti case, is off by 6%, 16%, elevenfold, eightfold and 21%. Four more cases have no calculated rate. Nearly all the rates are of silanes and germanes, and none is of Mo, W, Ru, Rh or Ir, nor of an exchange between centres, a silylation, an addition to an oxo or a transfer of O.", "In 47 random cases with a rate, most of them small, a separate search from other random starts gave one over ten times higher in 1 (2%), by 300,000 times, and over ten times lower in 2.", "DFT refines only the potential's lowest saddle for a stage, unless that fails. "], "molecules": {"PtCl2(CO)2": {"spin": "singlet", "charges_e": ["Pt +0.33"], "dipole_D": 5.68, "symmetry_number": 2}, "NH3": {"spin": "singlet", "reacting_bonds": ["N–H 1.01 Å, order 1.00"], "charges_e": ["N -0.33"], "dipole_D": 1.7, "symmetry_number": 3}, "PtH(NH2)Cl2(CO)2": {"spin": "singlet", "reacting_bonds": ["Pt–N 2.00 Å, order 0.89", "Pt–H 1.53 Å, order 0.86"], "charges_e": ["Pt +0.46"], "dipole_D": 2.01, "symmetry_number": 1}}, "the_parted_bond_in_the_product": "N–H 2.49 Å, order 0.03", "reaction_enthalpy_at_298_K_kJ_mol": {"ωB97M-V": 160.2, "PW6B95-D3(BJ)": 174.8, "PBE0-D3(BJ)": 171.9, "r²SCAN-D4": 163.9, "CCSD(T)": 154.6, "range": "20.2 kJ/mol, 12% of their mean size", "signs": "agree"}, "of_which_zero_point_kJ_mol": 1.8, "reaction_entropy_at_298_K_J_mol_K": -138.5, "ωB97M-V_reaction_free_energy_at_1_bar_kJ_mol": {"100 °C": 212.2, "200 °C": 226.2, "300 °C": 240.1, "400 °C": 253.8}, "paths": [{"whole_spin": "singlet", "tries": 328, "path": "None was found, which doesn't show that the reaction is slow."}], "run_times": ["search over shapes, conformers and spins, with the learned potential OrbMol-v2, 3 runs (4 to 11 atoms): 12 to 53 s each on 4 vCPUs (AMD EPYC, Intel Xeon).", "ωB97X-D3(BJ) relaxations and vibrations, and single points in four functionals, in PySCF (7 atoms): 2,332 s on 16 vCPUs (AMD EPYC).", "ωB97X-D3(BJ) relaxations and vibrations, and single points in four functionals, in PySCF (4 atoms): 16 s on 4 vCPUs (AMD EPYC).", "ωB97X-D3(BJ) relaxations and vibrations, and single points in four functionals, in PySCF (11 atoms): 1,704 s on 8 vCPUs (AMD EPYC).", "search for a reaction's path, with the learned potential OrbMol-v2, 3 runs (11 atoms): 236 to 374 s each on 16 vCPUs (AMD EPYC, Intel Xeon).", "CCSD(T) in a triple-zeta basis, and MP2 in that and a quadruple-zeta one, in PySCF, 2 runs (7 to 11 atoms): 822 to 1,959 s each on 16 vCPUs (AMD EPYC).", "CCSD(T) in a triple-zeta basis, and MP2 in that and a quadruple-zeta one, in PySCF (4 atoms): 8 s on 4 vCPUs (AMD EPYC)."]}